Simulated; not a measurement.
{"series": "A free film of tetragonal (P4₂/nmc) ZrO2 with (100) faces, 8 layers of cations thick, at its crystal's own lattice, with n × (HCl taken up) on each face of the cell", "what_changes": "the number n", "about": "These values are gathered from the members' own records, and the series may have further members that aren't given here. A pair of members is compared in the methods that have both. The methods disagree on it if two put it in opposite orders, each by more than any stated margin, and it's otherwise too close to tell if one is within that margin. Signs are counted likewise. A percentage is null where the mean size is within the margin. Agreement between methods doesn't show that they're right.", "quantities": [{"quantity": "the mean surface energy of its two faces, against free HCl at 0 K, in J/m²", "methods_and_checks": ["Single points, in VASP unless another code is named, on r²SCAN+rVV10 structures that the learned potential PET-MAD searched, at 0 K with static nuclei. One-shot HSE06 is HSE06's energy and levels on r²SCAN+rVV10's orbitals, without self-consistency. It hasn't been checked against measurements. A search with twice the effort, from another seed, found a lower form, by over 0.02 J/m², in 3 of 34 films with an ending or moved ions that keep their phase. The largest gain was 0.09 J/m², or 8% of their mean surface energy. The records give the forms so found, but a film with no such start may have missed as much."], "members": [{"member": "n = 1", "r²SCAN+rVV10": 0.714, "r²SCAN": 0.54, "PBEsol": 0.497, "LDA": 0.6, "one-shot HSE06": 0.458}, {"member": "n = 3", "note": "Some of its molecules are on no cation, and its levels depend on how those are turned, so they aren't compared.", "r²SCAN+rVV10": -0.328, "r²SCAN": -0.32, "PBEsol": -0.438, "LDA": -0.668, "one-shot HSE06": -0.262}], "agreement": {"margin": 0.02, "all methods": {"on_each_member's_sign": {"agree": 2, "disagree": 0}, "on_each_pair's_order": {"agree": 1, "disagree": 0}}, "r²SCAN against r²SCAN+rVV10": {"on_each_member's_sign": {"agree": 2, "disagree": 0}, "on_each_pair's_order": {"agree": 1, "disagree": 0}, "mean_difference": -0.083, "mean_absolute_difference_as_percent_of_the_mean_size": 17.5, "mean_absolute_difference_in_changes_between_members_as_percent_of_their_mean_size": 17.5}, "PBEsol against r²SCAN+rVV10": {"on_each_member's_sign": {"agree": 2, "disagree": 0}, "on_each_pair's_order": {"agree": 1, "disagree": 0}, "mean_difference": -0.163, "mean_absolute_difference_as_percent_of_the_mean_size": 31.4, "mean_absolute_difference_in_changes_between_members_as_percent_of_their_mean_size": 10.3}, "LDA against r²SCAN+rVV10": {"on_each_member's_sign": {"agree": 2, "disagree": 0}, "on_each_pair's_order": {"agree": 1, "disagree": 0}, "mean_difference": -0.227, "mean_absolute_difference_as_percent_of_the_mean_size": 43.6, "mean_absolute_difference_in_changes_between_members_as_percent_of_their_mean_size": 21.7}, "one-shot HSE06 against r²SCAN+rVV10": {"on_each_member's_sign": {"agree": 2, "disagree": 0}, "on_each_pair's_order": {"agree": 1, "disagree": 0}, "mean_difference": -0.095, "mean_absolute_difference_as_percent_of_the_mean_size": 30.9, "mean_absolute_difference_in_changes_between_members_as_percent_of_their_mean_size": 30.9}}}, {"quantity": "the film's energy over the compound's usual crystal, against free HCl at 0 K, in meV per cation", "methods_and_checks": ["Single points, in VASP unless another code is named, on r²SCAN+rVV10 structures that the learned potential PET-MAD searched, at 0 K with static nuclei. One-shot HSE06 is HSE06's energy and levels on r²SCAN+rVV10's orbitals, without self-consistency. It hasn't been checked against measurements. A search with twice the effort, from another seed, found a lower form, by over 0.02 J/m², in 3 of 34 films with an ending or moved ions that keep their phase. The largest gain was 0.09 J/m², or 8% of their mean surface energy. The records give the forms so found, but a film with no such start may have missed as much."], "members": [{"member": "n = 1", "r²SCAN+rVV10": 269.4, "r²SCAN": 237.5, "PBEsol": 223.7, "LDA": 229.9, "one-shot HSE06": 230.2}, {"member": "n = 3", "note": "Some of its molecules are on no cation, and its levels depend on how those are turned, so they aren't compared.", "r²SCAN+rVV10": -34.8, "r²SCAN": -13.7, "PBEsol": -49.1, "LDA": -140.3, "one-shot HSE06": 20.2}], "agreement": {"margin": 3.0, "all methods": {"on_each_member's_sign": {"agree": 1, "disagree": 1}, "on_each_pair's_order": {"agree": 1, "disagree": 0}}, "r²SCAN against r²SCAN+rVV10": {"on_each_member's_sign": {"agree": 2, "disagree": 0}, "on_each_pair's_order": {"agree": 1, "disagree": 0}, "mean_difference": -5.4, "mean_absolute_difference_as_percent_of_the_mean_size": 17.4, "mean_absolute_difference_in_changes_between_members_as_percent_of_their_mean_size": 17.4}, "PBEsol against r²SCAN+rVV10": {"on_each_member's_sign": {"agree": 2, "disagree": 0}, "on_each_pair's_order": {"agree": 1, "disagree": 0}, "mean_difference": -30.0, "mean_absolute_difference_as_percent_of_the_mean_size": 19.7, "mean_absolute_difference_in_changes_between_members_as_percent_of_their_mean_size": 10.3}, "LDA against r²SCAN+rVV10": {"on_each_member's_sign": {"agree": 2, "disagree": 0}, "on_each_pair's_order": {"agree": 1, "disagree": 0}, "mean_difference": -72.5, "mean_absolute_difference_as_percent_of_the_mean_size": 47.7, "mean_absolute_difference_in_changes_between_members_as_percent_of_their_mean_size": 21.7}, "one-shot HSE06 against r²SCAN+rVV10": {"on_each_member's_sign": {"agree": 1, "disagree": 1}, "on_each_pair's_order": {"agree": 1, "disagree": 0}, "mean_difference": 7.9, "mean_absolute_difference_as_percent_of_the_mean_size": 31.0, "mean_absolute_difference_in_changes_between_members_as_percent_of_their_mean_size": 31.0}}}, {"quantity": "the mean surface stress, in N/m", "methods_and_checks": ["Single points, in VASP unless another code is named, on r²SCAN+rVV10 structures that the learned potential PET-MAD searched, at 0 K with static nuclei. One-shot HSE06 is HSE06's energy and levels on r²SCAN+rVV10's orbitals, without self-consistency. It hasn't been checked against measurements. A search with twice the effort, from another seed, found a lower form, by over 0.02 J/m², in 3 of 34 films with an ending or moved ions that keep their phase. The largest gain was 0.09 J/m², or 8% of their mean surface energy. The records give the forms so found, but a film with no such start may have missed as much."], "members": [{"member": "n = 1", "r²SCAN+rVV10": 0.53}, {"member": "n = 3", "note": "Some of its molecules are on no cation, and its levels depend on how those are turned, so they aren't compared.", "r²SCAN+rVV10": -0.54}]}]}